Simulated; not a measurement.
{"film": "amorphous In–Sb oxide (In:Sb = 5:1)", "defect": "an oxygen vacancy", "series": "Oxygen vacancies in amorphous In–Sb oxide (In:Sb = 5:1), from site to site", "method": "Plane-wave PAW DFT in our DFT code, at the one k-point (¼, ¼, ¼) and at the film's own fixed lattice. r²SCAN found the structures, with the middle of a smooth cutoff at 330 eV in the searches and then at 540 eV. HSE06, DD-PBE0 and HISS are single points at those structures, at 510 eV. DD-PBE0 has 1/ε∞ = 0.25 of exact exchange, by the film's calculated ε∞, and HISS is a double range-separated hybrid. An even number of electrons was relaxed without spin, and then tested for a lower magnetic state in r²SCAN, but in the hybrids only at saddles with a narrow gap. \"HSE06, relaxed\" is no single point, but has each structure converged again in HSE06. At each charge DFT relaxed starting structures about the site, and for a full shell that stayed there a learned potential proposed more. The lowest form at the site was taken, which needn't be the lowest in the cell. Where hops were searched, it then settled, step by step, into any lower minimum that it reaches with its electrons kept, either over less than 0.2 eV or, if that minimum is no hop away, by a way no higher than its lowest hop. Values are for the settled form unless they say otherwise. A vacancy lies at that O site of the perfect film which is left over when all O are matched to those by the least movement, so it can move while trapped electrons stay on some of the same metals. An ionised one often settles at another site, and its main level then includes that move. Annealing, which wasn't done, would let an ionised one find lower sites and the glass close up further about it, and so raise its levels. Where no other start held two electrons, some moved metals or an O by 1 to 3 Å to make room for them, and how fast such a form arises is unknown. A hop moves an O or H by over 1.5 Å to another site, or changes what an H is bonded to. It keeps any trapped electrons at every minimum and saddle on its way, and in r²SCAN has a barrier back of at least 0.15 eV. Its barrier is r²SCAN's highest saddle over the start, with no zero-point energy or correction for images. Where it has several, those within 0.1 eV of that one were tested too, and some lower ones, as where its prefactor is large. Its rate adds the waiting time over any of them that lengthens the wait by a quarter or more in some method. An untested one may still be the slowest. A rate is along that one way, and counts no time in any minimum but the start. A hop's end may fall further. A single hop may be undone, so these aren't the activation energies of diffusion. Climbing-image nudged elastic bands (NEBs) ran towards the likeliest neighbouring minima. A saddle was sought at each hump, and any that converged was relaxed down both sides, until saddles, or NEBs with no hump, joined the two ends, or a few rounds had run. The lowest hops found are given, with each sort of end in turn. Rates are from harmonic transition-state theory with quantum modes and no thermal expansion, times Skodje and Truhlar's tunnelling factor for a parabolic barrier. A prefactor is one saddle's rate divided by exp(−barrier/kT), so it includes the zero-point energy, which the barrier leaves out. Every method's rate has r²SCAN's prefactor, in which any other mode within 15 cm⁻¹ of zero counts as 15. The modes are the whole cell's, at the lower cutoff. Structures and charges are r²SCAN's. A metal counts as bonded to O and to H within 2.65 and 2.45 Å for In and 2.55 and 2.25 Å for Sb. A bond to O is broken or made if it passes that by 0.15 Å on both sides. Coordinates are in Å from the O, the vacant site, the H or the middle of two H.", "film's_making": "The film is modelled by 6 cubic and periodic cells of 160 atoms, with no surface and no hydrogen of their own. They're fully oxidised (In at +3, Sb at +5), so no cation dopes them, and they have no carriers. A learned potential cooled each from a melt, at 30 K/ps from 1,900 to 700 K, at no pressure. Its cations began mixed at random, and cells so small can't show whether they would separate. 4 more of this film's cells were dropped for an O–O bond. r²SCAN relaxed the cells to zero pressure, though a cube keeps a shear stress, mostly of 1 to 2 GPa, and aged them: it put a vacancy (neutral, and +2) or a proton at each O, or a hydride beside each metal atom, relaxed, undid that and relaxed again, and kept forms that were over 0.04 eV lower with no O–O or metal–metal bond. A wider search can still find lower ones. A sputtered or ALD film isn't made so, and its structure may differ.", "known_errors": "A random sample of defects was repeated, across some tens of amorphous oxides of In or Sn with various other cations. At the same structures, 55 r²SCAN barriers differed in VASP by 0.04 eV (root mean square; 5% of their mean). Against the RPA at the same structures, 227 barriers differed by 14% of their mean in r²SCAN, 8% in HSE06, 7% in DD-PBE0 and 18% in HISS (root mean squares). On average r²SCAN's were 7% lower, and HISS's 7% higher. The following tests are of the same methods in amorphous In–Ga–Zn oxides, and not in this film. At 34 sites r²SCAN's search was repeated with twice the effort and another seed. Of their 50 lowest barriers, 37 stayed within 0.05 eV. The rest moved by a median of 24%, and three several-fold, mostly as the defect began in another form. At the full cutoff and with opposite finite differences, 12 hops' r²SCAN prefactors moved by 0.08 of a decade (root mean square; 20%), but the harmonic approximation itself wasn't tested. Converged again in cells eight times as large, in r²SCAN at the lower cutoff, 61 barriers moved by 0.10 eV (root mean square; 12% of their mean), and most where the defect rearranges the film widely. Nine more had saddles whose filled level lay over r²SCAN's conduction edge or within 0.3 eV of it, and at least four of those ionised. Even with their electrons kept at the defect, the nine fell by 25% on average (17% in HSE06 at those structures), and two by over 75%. ", "lab_check": "Nothing that this method gives for defects in this film has been checked against measurements. Against six measured amorphous oxides with Sn or Mg, HSE06's gaps were on average 31% too narrow, and HISS's and DD-PBE0's 12 and 15% off (root mean squares). What follows is of the same method in oxides of In, Ga and Zn alone. We found no measured barrier or rate that is known to be this defect's, so these values are unchecked. Models of films' anneals and transistors' drift that were built on like calculations have missed their tests against measurements.", "cell": {"atoms": "In50 Sb10 O100", "side_Å": 12.85, "film's_density_g/cm³": 6.74}, "site": "cell 1, site 154 (In4), an O that was chosen at random, apart from its cell's others, but its defect then led to a lower form of the cell, in which it needn't be a typical one", "charges": [{"charge": "+2", "start": {"vacant_O_site_in_the_perfect_film": {"its_metals_(and_how_many_O_each_has)": "In at 2.03 Å (6 O), In at 2.17 Å (6 O), In at 2.20 Å (5 O), In at 2.20 Å (6 O)", "Bader_charge_e": -1.26, "electron's_potential_energy_over_the_mean_at_O_eV": -0.16}}, "search": "12 relaxations at neighbouring places, 23 NEBs and 27 saddles", "hops": [{"hop": "the vacancy moves", "saddles_on_the_way": 3, "film's_change": {"furthest_move": "O by 1.82 Å", "move_over_0.5_Å": "9 O and 1 In", "bonds_broken": "6 In–O", "bonds_made": "8 In–O"}, "saddle": {"its_unstable_mode_moves_most": "O", "moving_O's_metals": "In at 2.01 Å (4 O), In at 2.02 Å (5 O)", "atoms_within_3.5_Å_of_the_moving_O_xyz": "O 0.00 0.00 0.00; In 0.04 -0.48 1.95; In 0.75 0.61 -1.78; O -0.61 -2.63 -0.74; In -2.81 0.88 -0.12; O -2.71 -0.91 0.82; O 0.00 2.51 -1.67; O 2.76 1.12 -0.98; In 3.16 -0.77 -0.04; O 1.83 2.33 1.36; O -0.62 1.34 2.93; O 0.08 -1.19 -3.06; O -0.73 -2.47 2.21; O -2.74 -0.42 -1.99", "imaginary_wavenumber_cm⁻¹": 166}, "end": {"metals_about_the_emptied_site": "In3"}, "end_over_the_start_eV": {"r²SCAN": -1.0, "HSE06": -0.91, "DD-PBE0": -0.92, "HISS": -0.87, "HSE06, relaxed": -0.96}, "barrier_eV": {"r²SCAN": 0.43, "HSE06": 0.54, "DD-PBE0": 0.54, "HISS": 0.66, "HSE06, relaxed": 0.54}, "barrier's_range_across_methods": {"eV": 0.23, "percent_of_their_mean": 43}, "zero-point_change_eV": -0.05, "rates": {"100 °C": {"prefactor_THz": 110.0, "log10_of_the_rate_per_second": {"r²SCAN": 8.2, "HSE06": 6.7, "DD-PBE0": 6.7, "HISS": 5.1, "HSE06, relaxed": 6.7}, "range_in_decades": 3.2}, "250 °C": {"prefactor_THz": 94.0, "log10_of_the_rate_per_second": {"r²SCAN": 9.8, "HSE06": 8.7, "DD-PBE0": 8.8, "HISS": 7.6, "HSE06, relaxed": 8.7}, "range_in_decades": 2.3}, "400 °C": {"prefactor_THz": 88.0, "log10_of_the_rate_per_second": {"r²SCAN": 10.7, "HSE06": 9.9, "DD-PBE0": 9.9, "HISS": 9.0, "HSE06, relaxed": 9.9}, "range_in_decades": 1.8}}}, {"hop": "the vacancy moves", "saddles_on_the_way": 3, "film's_change": {"furthest_move": "O by 2.84 Å", "move_over_0.5_Å": "12 O and 6 In", "bonds_broken": "11 In–O", "bonds_made": "16 In–O"}, "saddle": {"its_unstable_mode_moves_most": "O", "moving_O's_metals": "In at 2.00 Å (5 O), In at 2.19 Å (5 O), In at 2.49 Å (6 O)", "atoms_within_3.5_Å_of_the_moving_O_xyz": "O 0.00 0.00 0.00; In 1.07 1.18 -1.20; In -1.62 1.14 0.92; In 0.60 -2.23 0.94; O -1.09 -2.48 -0.13; O -0.01 1.35 2.42; In 2.06 0.63 1.87; O 2.01 2.30 0.39; In -1.15 -0.96 -2.79; O -0.48 -1.68 2.65; O 2.42 -1.44 1.48; O 0.58 0.37 -3.14; O -2.90 -0.58 1.30; O -2.76 -0.83 -1.49; O -2.49 2.10 -0.78", "imaginary_wavenumber_cm⁻¹": 88}, "end": {"metals_about_the_emptied_site": "In4"}, "end_over_the_start_eV": {"r²SCAN": -0.56, "HSE06": -0.5, "DD-PBE0": -0.51, "HISS": -0.48, "HSE06, relaxed": -0.5}, "barrier_eV": {"r²SCAN": 0.57, "HSE06": 0.7, "DD-PBE0": 0.69, "HISS": 0.89, "HSE06, relaxed": 0.66}, "barrier's_range_across_methods": {"eV": 0.32, "percent_of_their_mean": 45}, "zero-point_change_eV": -0.05, "rates": {"100 °C": {"prefactor_THz": 350.0, "log10_of_the_rate_per_second": {"r²SCAN": 6.8, "HSE06": 5.1, "DD-PBE0": 5.2, "HISS": 2.6, "HSE06, relaxed": 5.6}, "range_in_decades": 4.3}, "250 °C": {"prefactor_THz": 320.0, "log10_of_the_rate_per_second": {"r²SCAN": 9.0, "HSE06": 7.8, "DD-PBE0": 7.9, "HISS": 5.9, "HSE06, relaxed": 8.1}, "range_in_decades": 3.0}, "400 °C": {"prefactor_THz": 300.0, "log10_of_the_rate_per_second": {"r²SCAN": 10.2, "HSE06": 9.3, "DD-PBE0": 9.3, "HISS": 7.8, "HSE06, relaxed": 9.5}, "range_in_decades": 2.4}}}, {"hop": "the vacancy moves", "saddles_on_the_way": 5, "film's_change": {"furthest_move": "O by 2.04 Å", "move_over_0.5_Å": "13 O and 8 In", "bonds_broken": "13 In–O", "bonds_made": "17 In–O"}, "saddle": {"its_unstable_mode_moves_most": "O", "moving_O's_metals": "In at 1.94 Å (5 O), In at 2.06 Å (6 O)", "atoms_within_3.5_Å_of_the_moving_O_xyz": "O 0.00 0.00 0.00; In 0.46 1.46 -1.18; In 0.30 -1.95 0.58; O 0.04 -0.92 2.49; In 1.80 0.22 2.12; O -1.70 -2.42 0.15; O -1.34 2.06 1.87; O 2.36 -1.68 1.28; O 1.37 2.87 0.20; O -0.05 0.75 -3.24; O 2.37 1.22 -2.05; In -1.43 0.36 3.08", "imaginary_wavenumber_cm⁻¹": 146}, "end": {"metals_about_the_emptied_site": "In3"}, "end_over_the_start_eV": {"r²SCAN": -0.84, "HSE06": -0.44, "DD-PBE0": -0.45, "HISS": -0.08, "HSE06, relaxed": -0.43}, "barrier_eV": {"r²SCAN": 0.86, "HSE06": 1.25, "DD-PBE0": 1.24, "HISS": 1.68, "HSE06, relaxed": 1.16}, "barrier's_range_across_methods": {"eV": 0.82, "percent_of_their_mean": 66}, "zero-point_change_eV": -0.15, "other_saddles_that_slow_it": [{"over_r²SCAN's_highest_eV": {"r²SCAN": -0.15, "HSE06": -0.14, "DD-PBE0": -0.14, "HISS": -0.12}, "imaginary_wavenumber_cm⁻¹": 57, "zero-point_change_eV": -0.14, "prefactor_THz": {"100 °C": 4500.0, "250 °C": 2700.0, "400 °C": 2100.0}}, {"over_r²SCAN's_highest_eV": {"r²SCAN": -0.19, "HSE06": -0.35, "DD-PBE0": -0.35, "HISS": -0.51}, "imaginary_wavenumber_cm⁻¹": 49, "zero-point_change_eV": -0.07, "prefactor_THz": {"100 °C": 95.0, "250 °C": 72.0, "400 °C": 64.0}}], "rates": {"100 °C": {"prefactor_THz": 53000.0, "log10_of_the_rate_per_second": {"r²SCAN": 4.7, "HSE06": -0.3, "DD-PBE0": -0.1, "HISS": -6.1, "HSE06, relaxed": 0.9}, "range_in_decades": 10.8}, "250 °C": {"prefactor_THz": 31000.0, "log10_of_the_rate_per_second": {"r²SCAN": 7.3, "HSE06": 4.2, "DD-PBE0": 4.3, "HISS": 0.0, "HSE06, relaxed": 5.0}, "range_in_decades": 7.3}, "400 °C": {"prefactor_THz": 25000.0, "log10_of_the_rate_per_second": {"r²SCAN": 8.7, "HSE06": 6.6, "DD-PBE0": 6.6, "HISS": 3.4, "HSE06, relaxed": 7.2}, "range_in_decades": 5.3}}, "notes": ["Its prefactor is unusually large, as the modes are much softer at the saddle. The harmonic rate may be too high.", "Its rates count the other saddles given too, while the barrier and the prefactor beside them are those of r²SCAN's highest alone. A height over it is from single points at both saddles, as the search left them, with spin tested only at a narrow gap. Relaxed HSE06 takes HSE06's."]}]}, {"charge": "0", "start": {"vacant_O_site_in_the_perfect_film": {"its_metals_(and_how_many_O_each_has)": "In at 2.03 Å (6 O), In at 2.17 Å (6 O), In at 2.20 Å (5 O), In at 2.20 Å (6 O)", "Bader_charge_e": -1.26, "electron's_potential_energy_over_the_mean_at_O_eV": -0.16}, "trapped_electrons": {"of_the_highest_filled_level": "In with 3 O has 24% (and gains 0.79 e), In with 4 O has 10% (and gains 0.31 e)", "closest_of_those_metals": "In–In at 2.91 Å, against 3.27 in the perfect film"}}, "search": "13 relaxations at neighbouring places, 9 NEBs and 11 saddles", "ionising": "It can give electrons to the conduction band. In r²SCAN the lowest such way found has its top 0.22 eV over the start. That is only an upper bound, and has no rate, since the band lies well over its true edge at this k-point.", "hops": "None with a converged saddle and its electrons trapped all the way was found within about 3.5 eV, which doesn't show that there is none.", "notes": ["The search went on past any minimum in which its electrons stayed on the same two metals, or in the same lone pair of a Sn, Sb or Ge, and counted that as its own site."]}], "note_on_the_runs": "A run of rough relaxations has up to four, with the time of all and the steps of the longest.", "run_times": ["rough r²SCAN relaxations of a search, in our DFT code, 7 runs (159 atoms): 65 to 1,469 s each on 4 vCPUs (AMD EPYC, Intel Xeon).", "rough r²SCAN bands, with their saddles and descents, in our DFT code, 32 runs (159 atoms): 546 to 5,802 s each on 4 vCPUs (AMD EPYC, Intel Xeon).", "r²SCAN saddle search and single point, in our DFT code, 5 runs (159 atoms): 183 to 438 s each on 8 vCPUs (AMD EPYC, Intel Xeon).", "single points in HSE06, DD-PBE0, HISS, with the search for lower states, in our DFT code, 6 runs (159 atoms): 40 to 44 s each on one H100.", "HSE06 saddle search and single point, in our DFT code, 3 runs (159 atoms): 33 to 40 s each on one H100.", "r²SCAN relaxation and single point, in our DFT code, 3 runs (159 atoms): 149 to 221 s each on 8 vCPUs (AMD EPYC).", "HSE06 relaxation and single point, in our DFT code, 3 runs (159 atoms): 23 to 27 s each on one H100.", "the whole cell's rough r²SCAN force constants, by finite differences, in our DFT code, 7 runs (159 atoms): 173 to 209 s each on one H100.", "single points in r²SCAN, HSE06, DD-PBE0, HISS, with the search for lower states, in our DFT code, 6 runs (159 atoms): 41 to 45 s each on one H100."]}